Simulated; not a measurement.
{"material": "Fm-3m Ni(110) on I-42d CuGaTe₂(110)", "family": "metals on semiconductors and insulators", "design": {"substrate": "CuGaTe2", "film": "Ni", "fit": 1}, "method": "One abrupt interface between two stoichiometric slabs in vacuum, at 0 K, with the film strained to the substrate. Indices are on the axes of each space group's standard setting. Each crystal was relaxed beforehand in r²SCAN+rVV10 in VASP. The learned potential PET-MAD ranked its faces and endings, and with D3 chose the arrangement, and but for magnetic metals and some other magnets set the film's thinning and inner displacements and each slab's far face, which DFT holds as they are. r²SCAN+rVV10 in our DFT code (PAW, 480 eV, dipole correction) relaxed up to 6 Å on each side of the interface, and the same atoms of each slab alone, for up to three pairs of endings. The values are those of the pair with the highest work of separation less the cost of its two cuts, which is the potential's less what the bare slabs gain in DFT. Band edges are those of the unstrained bulk crystals in HSE06, plus any spin–orbit shift from r²SCAN in VASP, lined up by the atoms' potentials in each slab's middle, and followed to the interface along any field there.", "check_against_measurements": {"summary": "The barriers were compared with published measurements on 249 pairs, whatever face was measured and with a pair's two barriers related by its measured gap, and were 0.45 eV off for electrons and 0.53 for holes (root mean square), with the largest misses on wide gaps. Their differences between two substrates under one metal beat predicting none, though for electrons only narrowly without the gaps of over 5 eV, but those between two metals on one substrate didn't: they were 0.44 eV off against 0.38, though 70% of those measured at 0.2 eV or more had the right sign. The works were compared with those of 62 pairs, mostly from liquid drops on ceramics or glass and then raised by 28% (the median by which the solid metals' calculated surface energies exceed their liquids' measured surface tensions), and were 0.76 J/m² too high on average, most of all on nitrides, SiC and diamond, and their differences were worse than predicting none (1.04 against 0.54 J/m²). The dipole is unchecked. Where two metals' barriers were calculated to differ by 0.65 eV or more, the measured difference was typically a third of that, so a ranking of metals is the calculation's, and may not hold in real contacts. The 25 electron barriers that were calculated at 0.6 eV or less, with 1.5 eV or more for holes, were 0.5 eV too low on average. About a fifth of the library was added after this comparison: most of its magnets, ordered alloys and semimetals, every crystal of over 24 atoms, and those with Pr, Nd or a noble gas. Eleven electron barriers with those metals, seven of them Cr's, were then 0.77 eV off, or 0.43 without Cr on BN, which was 2.2 eV too low. Three more were stopped unfinished.", "properties": {"electron barrier": {"bar": "missed, with an error in a change of substrate of 0.63 eV, against a bar of 0.40 and 1.31 for predicting no change", "least_change_taken_as_resolved": "0.65 eV"}, "hole barrier": {"bar": "missed, with an error in a change of substrate of 0.80 eV, against a bar of 0.40 and 1.71 for predicting no change", "least_change_taken_as_resolved": "0.8 eV"}}, "failed": {"a barrier's change between two metals on one substrate": "an error of 0.44 eV, against a bar of 0.40 and 0.38 for predicting no change", "work of separation": "an error in a change of 1.04 J/m², against a bar of 0.45 and 0.54 for predicting no change"}}, "known_limit": "Against measurements of liquid metals on crystals with a gap, this method's works of separation did worse than predicting no change. They are those of ideal, clean faces, and can be many times the measured ones, above all on diamond, SiC and nitrides. Our DFT code often warns that a k-mesh, which is shifted off Γ, lacks the crystal's symmetry. For 107 bulk crystals with that warning, the HSE06 gaps were within 0.1 eV of VASP's. Its effect on the slabs is untested.", "warnings": ["Nothing tests how far the two crystals would react in time, or whether this interface could be grown. Other faces, endings or oxygen contents can give very different values."], "substrate": {"formula": "CuGaTe2", "space_group": "I-42d", "lattice_lengths_A": [6.003, 6.003, 11.971], "face": "(110)", "cells_in_the_ending": 1, "outer_planes_before_relaxing": "CuGaTe₂, CuGaTe₂ at 2.2 Å", "on_the_relaxed_bare_face": "each element's outermost atom lies at a depth of 0.0 Å for Te, 0.9 Å for Ga and 0.9 Å for Cu", "hse06_gap_eV": 1.2, "r2scan_rvv10_gap_without_spin_orbit_coupling_eV": 0.78, "spin_orbit_coupling_included": true, "bare_ionisation_energy_eV": 4.98, "bare_electron_affinity_eV": 3.78}, "film": {"formula": "Ni", "space_group": "Fm-3m", "lattice_lengths_A": [3.469, 3.469, 3.469], "face": "(110)", "cells_in_the_ending": 1, "outer_planes_before_relaxing": "Ni, Ni at 1.2 Å, Ni at 2.5 Å", "note": "The lattice lengths are the unstrained crystal's, and the bare levels the strained film's.", "bare_work_function_eV": 4.32}, "fit": "6 cells of Ni(110) on 1 of CuGaTe₂(110), with [1-10] along [1-11], in 50.8 Å² and 104 atoms; the film is strained by −0.1% and −0.4% in the plane and +0.3% along its normal", "values": {"electron_barrier_eV": 0.64, "hole_barrier_eV": 0.56, "work_of_separation_J_per_m2": 2.45, "shortest_distance_across_A": 2.33, "interface_dipole_eV": -0.1}, "standard_errors": {}, "definitions": {"electron_barrier_eV": "The substrate's conduction edge less the Fermi level.", "hole_barrier_eV": "The Fermi level less the substrate's valence edge.", "work_of_separation_J_per_m2": "The energy to part the interface into two relaxed slabs, with the film still strained.", "shortest_distance_across_A": "The shortest distance between an atom of the substrate and one of the film.", "interface_dipole_eV": "How far joining raises the film's levels against the substrate's, from where a common vacuum level puts them."}, "search": ["the learned potential PET-MAD, with D3's dispersion, relaxed 32 placings, and has a work of separation of 2.95 J/m² for this one", "CuGaTe₂ ends, before relaxing and in one cell of its face, in CuGaTe₂, CuGaTe₂ at 2.2 Å", "in the search, ferromagnetic Ni kept its bulk's structure throughout"], "other_endings": [], "bonding": "shortest distance across 2.33 Å (Ni–Ga, the film's atom first); contacts within 1.17 times their covalent radii and 0.7 Å of both atoms' shortest: Ni–Ga 9.8 per nm² at 2.33–2.58 Å, Ni–Cu 9.8 per nm² at 2.45–2.50 Å, Ni–Te 19.7 per nm² at 2.50–2.78 Å", "structure": {"cell_A": [[7.338, 0.0, 0.0], [-2.427, 6.925, 0.0], [0.0, 0.0, 48.0]], "symbols": "Te Cu Ga Te Te Cu Ga Te Te Cu Ga Te Te Cu Ga Te Te Cu Ga Te Te Cu Ga Te Te Cu Ga Te Te Cu Ga Te Te Cu Ga Te Te Cu Ga Te Te Cu Ga Te Ni Ni Ni Ni Ni Ni Ni Ni Ni Ni Ni Ni Ni Ni Ni Ni Ni Ni Ni Ni Ni Ni Ni Ni Ni Ni Ni Ni Ni Ni Ni Ni Ni Ni Ni Ni Ni Ni Ni Ni Ni Ni Ni Ni Ni Ni Ni Ni Ni Ni Ni Ni Ni Ni Ni Ni Ni Ni Ni Ni", "substrate_atoms": 44, "positions_from_the_learned_potential_A": [[-0.09, 2.7, 7.21], [2.1, 3.82, 7.9], [6.86, 0.21, 7.87], [2.34, 6.11, 6.92], [3.66, 2.52, 9.37], [1.43, 6.84, 9.22], [6.1, 3.53, 9.4], [-1.1, 6.15, 9.46], [2.49, 6.08, 11.45], [-0.0, 0.01, 11.51], [2.46, 3.44, 11.52], [-0.03, 2.58, 11.57], [-1.23, 6.02, 13.59], [-1.21, 3.46, 13.64], [3.67, -0.0, 13.64], [3.7, 2.64, 13.69], [0.04, 2.64, 15.71], [2.46, 3.46, 15.76], [0.0, 0.0, 15.76], [2.43, 6.02, 15.81], [3.65, 2.56, 17.84], [3.67, -0.0, 17.89], [-1.21, 3.46, 17.89], [-1.18, 6.1, 17.93], [2.49, 6.1, 19.96], [0.0, 0.0, 20.01], [2.46, 3.46, 20.01], [-0.02, 2.56, 20.06], [-1.23, 6.02, 22.08], [-1.21, 3.46, 22.13], [3.67, -0.0, 22.13], [3.7, 2.64, 22.18], [0.02, 2.63, 24.2], [2.41, 3.47, 24.2], [-2.42, 6.92, 24.27], [2.44, 6.01, 24.31], [3.56, 2.56, 26.28], [3.67, 0.02, 26.35], [6.0, 3.46, 26.29], [-1.17, 6.09, 26.47], [2.42, 6.29, 28.57], [5.09, 6.25, 28.76], [2.83, 2.78, 28.84], [-0.08, 2.81, 28.56], [0.15, 6.26, 41.08], [3.8, 1.07, 39.85], [0.15, 6.26, 38.62], [1.36, 4.53, 37.39], [0.15, 6.26, 36.16], [3.8, 1.07, 34.93], [0.15, 6.26, 33.7], [3.8, 1.07, 32.47], [0.15, 6.26, 31.24], [3.8, 1.07, 30.01], [0.14, 2.8, 41.08], [1.36, 4.53, 39.85], [0.14, 2.8, 38.62], [1.35, 1.07, 37.39], [0.14, 2.8, 36.16], [1.36, 4.53, 34.93], [0.14, 2.8, 33.7], [1.36, 4.53, 32.47], [0.14, 2.8, 31.24], [1.36, 4.53, 30.01], [5.04, 6.26, 41.08], [1.35, 1.07, 39.85], [5.04, 6.26, 38.62], [-1.08, 4.53, 37.39], [5.04, 6.26, 36.16], [1.35, 1.07, 34.93], [5.04, 6.26, 33.7], [1.35, 1.07, 32.47], [5.04, 6.26, 31.24], [1.35, 1.07, 30.01], [5.03, 2.8, 41.08], [-1.08, 4.53, 39.85], [5.03, 2.8, 38.62], [6.25, 1.07, 37.39], [5.03, 2.8, 36.16], [-1.08, 4.53, 34.93], [5.03, 2.8, 33.7], [-1.08, 4.53, 32.47], [5.03, 2.8, 31.24], [-1.08, 4.53, 30.01], [2.59, 6.26, 41.08], [6.25, 1.07, 39.85], [2.59, 6.26, 38.62], [3.81, 4.53, 37.39], [2.59, 6.26, 36.16], [6.25, 1.07, 34.93], [2.59, 6.26, 33.7], [6.25, 1.07, 32.47], [2.59, 6.26, 31.24], [6.25, 1.07, 30.01], [2.58, 2.8, 41.08], [3.81, 4.53, 39.85], [2.58, 2.8, 38.62], [3.8, 1.07, 37.39], [2.58, 2.8, 36.16], [3.81, 4.53, 34.93], [2.58, 2.8, 33.7], [3.81, 4.53, 32.47], [2.58, 2.8, 31.24], [3.81, 4.53, 30.01]], "relaxed_positions_A": [[-0.09, 2.7, 7.21], [2.1, 3.82, 7.9], [6.86, 0.21, 7.87], [2.34, 6.11, 6.92], [3.66, 2.52, 9.37], [1.43, 6.84, 9.22], [6.1, 3.53, 9.4], [-1.1, 6.15, 9.46], [2.49, 6.08, 11.45], [0.0, 0.01, 11.51], [2.46, 3.44, 11.52], [-0.03, 2.58, 11.57], [-1.23, 6.02, 13.59], [-1.21, 3.46, 13.64], [3.67, 0.0, 13.64], [3.7, 2.64, 13.69], [0.04, 2.64, 15.71], [2.46, 3.46, 15.76], [0.0, 0.0, 15.76], [2.43, 6.02, 15.81], [3.65, 2.56, 17.84], [3.67, 0.0, 17.89], [-1.21, 3.46, 17.89], [-1.18, 6.1, 17.93], [2.49, 6.1, 19.96], [0.0, 0.0, 20.01], [2.46, 3.46, 20.01], [-0.02, 2.56, 20.06], [-1.23, 6.02, 22.08], [-1.21, 3.46, 22.13], [3.67, 0.0, 22.13], [3.7, 2.64, 22.18], [0.02, 2.62, 24.17], [2.41, 3.46, 24.2], [-2.41, 6.92, 24.27], [2.45, 6.0, 24.28], [3.56, 2.57, 26.28], [3.68, 0.03, 26.28], [6.01, 3.45, 26.26], [-1.16, 6.09, 26.45], [2.43, 6.31, 28.53], [5.1, 6.27, 28.74], [2.92, 2.78, 28.86], [-0.05, 2.81, 28.54], [0.14, 6.26, 41.08], [3.8, 1.07, 39.85], [0.14, 6.26, 38.62], [1.36, 4.53, 37.39], [0.14, 6.26, 36.16], [3.8, 1.07, 34.94], [0.14, 6.26, 33.7], [3.8, 1.07, 32.51], [0.12, 6.25, 31.23], [3.79, 1.01, 30.09], [0.14, 2.8, 41.08], [1.36, 4.53, 39.85], [0.14, 2.8, 38.62], [1.35, 1.07, 37.39], [0.14, 2.8, 36.16], [1.36, 4.53, 34.93], [0.13, 2.8, 33.72], [1.35, 4.53, 32.47], [0.12, 2.8, 31.29], [1.36, 4.51, 29.94], [5.04, 6.26, 41.08], [1.35, 1.07, 39.85], [5.04, 6.26, 38.62], [-1.08, 4.53, 37.39], [5.04, 6.26, 36.16], [1.35, 1.07, 34.93], [5.04, 6.27, 33.7], [1.36, 1.07, 32.47], [5.06, 6.27, 31.24], [1.37, 1.09, 30.01], [5.03, 2.8, 41.08], [-1.08, 4.53, 39.85], [5.03, 2.8, 38.62], [6.25, 1.07, 37.39], [5.03, 2.8, 36.16], [-1.09, 4.53, 34.93], [5.02, 2.8, 33.71], [-1.09, 4.52, 32.49], [5.01, 2.81, 31.2], [-1.1, 4.53, 30.05], [2.59, 6.26, 41.08], [6.25, 1.07, 39.85], [2.59, 6.26, 38.62], [3.81, 4.53, 37.39], [2.59, 6.26, 36.16], [6.25, 1.07, 34.93], [2.59, 6.26, 33.71], [6.23, 1.07, 32.47], [2.58, 6.25, 31.3], [6.23, 1.06, 30.0], [2.58, 2.8, 41.08], [3.81, 4.53, 39.85], [2.58, 2.8, 38.62], [3.8, 1.07, 37.39], [2.58, 2.8, 36.16], [3.81, 4.53, 34.93], [2.58, 2.8, 33.72], [3.82, 4.53, 32.49], [2.59, 2.8, 31.27], [3.81, 4.6, 30.04]], "largest_force_eV_per_A": 0.055}, "run_times": ["structure search with the learned potential PET-MAD and D3 (104 atoms): 196 s on 16 vCPUs (AMD EPYC).", "r²SCAN+rVV10 potentials and edges of a bulk crystal in our DFT code (8 atoms): 8 s on 16 vCPUs (AMD EPYC).", "HSE06 band edges of a bulk crystal in our DFT code (8 atoms): 24 s on 16 vCPUs (Intel Xeon).", "r²SCAN+rVV10 relaxation of a slab in our DFT code, 3 runs (44 to 104 atoms): 33 to 1,420 s each on 16 vCPUs (AMD EPYC, Intel Xeon).", "r²SCAN+rVV10 single point of a slab in our DFT code (104 atoms): 1,563 s on 60 vCPUs (AMD EPYC).", "r²SCAN+rVV10 single point of a slab in our DFT code, 2 runs (44 to 60 atoms): 114 to 256 s each on 16 vCPUs (AMD EPYC, Intel Xeon)."]}